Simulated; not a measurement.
{"series": "Adsorption of the compounds MMe3 on a free monolayer of MoS₂, with one top S in 16 missing", "what_changes": "the central atom M", "about": "These values are gathered from the members' own records, and the series may have further members that aren't given here. A pair of members is compared in the methods that have both. The methods disagree on it if two put it in opposite orders, each by more than any stated margin, and it's otherwise too close to tell if one is within that margin. Signs are counted likewise. A percentage is null where the mean size is within the margin. Agreement between methods doesn't show that they're right.", "quantities": [{"quantity": "adsorption energy, in eV", "methods_and_checks": ["Plane-wave PAW DFT, with one adsorbate in a periodic slab's cell. A learned potential proposed the poses, r²SCAN+rVV10 relaxed the best, and the other functionals took its lowest structure, which they relaxed again on metals and left as it was elsewhere, so another form may be lower in them. Each value is for the lowest structure found in which the adsorbate stays whole, counted from the clean slab and the free adsorbate, and is negative for binding. A member that reacted in every start, or in effect in its lowest structure, is missing. Reactions weren't searched for and no barrier was calculated, so a member with no remark on a lower product may be only metastable too. Members can also differ in their cell, as each one's coverage shows, and unlike surfaces in their slab's thickness and in how fully they're ended."], "members": [{"member": "AlMe3", "note": "0.7 per nm²; Al partly bonded to the surface's S at 2.68 Å; counted from the monomer, though its vapour can be largely dimers; its class is unchecked against measurements", "r²SCAN+rVV10": -0.65, "rev-vdW-DF2": -0.6, "RPBE-D3": -0.7, "HSE06-D3": -0.89, "ωB97M-V": -0.72}, {"member": "GaMe3", "note": "0.7 per nm²; Ga partly bonded to the surface's S at 2.85 Å; its class is unchecked against measurements", "r²SCAN+rVV10": -0.59, "rev-vdW-DF2": -0.54, "RPBE-D3": -0.62, "HSE06-D3": -0.82, "ωB97M-V": -0.66}, {"member": "InMe3", "note": "0.7 per nm²; In partly bonded to the surface's S at 2.95 Å; its class is unchecked against measurements", "r²SCAN+rVV10": -0.66, "rev-vdW-DF2": -0.59, "RPBE-D3": -0.69, "HSE06-D3": -0.91, "ωB97M-V": -0.73}], "agreement": {"margin": 0.05, "all methods": {"on_each_member's_sign": {"agree": 3, "disagree": 0}, "on_each_pair's_order": {"agree": 1, "disagree": 0, "too_close_to_tell": 2}}, "rev-vdW-DF2 against r²SCAN+rVV10": {"on_each_member's_sign": {"agree": 3, "disagree": 0}, "on_each_pair's_order": {"agree": 1, "disagree": 0, "too_close_to_tell": 2}, "mean_difference": 0.0567, "mean_absolute_difference_as_percent_of_the_mean_size": 8.9, "mean_absolute_difference_in_changes_between_members_as_percent_of_their_mean_size": null}, "RPBE-D3 against r²SCAN+rVV10": {"on_each_member's_sign": {"agree": 3, "disagree": 0}, "on_each_pair's_order": {"agree": 2, "disagree": 0, "too_close_to_tell": 1}, "mean_difference": -0.0367, "mean_absolute_difference_as_percent_of_the_mean_size": 5.8, "mean_absolute_difference_in_changes_between_members_as_percent_of_their_mean_size": null}, "HSE06-D3 against r²SCAN+rVV10": {"on_each_member's_sign": {"agree": 3, "disagree": 0}, "on_each_pair's_order": {"agree": 2, "disagree": 0, "too_close_to_tell": 1}, "mean_difference": -0.24, "mean_absolute_difference_as_percent_of_the_mean_size": 37.9, "mean_absolute_difference_in_changes_between_members_as_percent_of_their_mean_size": null}, "ωB97M-V against r²SCAN+rVV10": {"on_each_member's_sign": {"agree": 3, "disagree": 0}, "on_each_pair's_order": {"agree": 2, "disagree": 0, "too_close_to_tell": 1}, "mean_difference": -0.07, "mean_absolute_difference_as_percent_of_the_mean_size": 11.1, "mean_absolute_difference_in_changes_between_members_as_percent_of_their_mean_size": null}}}]}